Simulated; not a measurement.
{"material": "amorphous Si₄₇Y₂₅Al₁₈Ti₁₀ oxynitride with 36% N", "family": "silicate, aluminate and oxynitride glasses", "design": {"Al": 18, "Mg": 0, "Sr": 0, "La": 0, "Y": 25, "Sc": 0, "Ta": 0, "Ti": 10, "nitrogen": 36}, "nominal_atomic_percent": {"Si": 18.7, "Y": 9.95, "Al": 7.16, "Ti": 3.98, "O": 38.53, "N": 21.67}, "method": "One small cell of this glass, which a learned potential quenched from the melt. r²SCAN in the DFT code relaxed the atoms without spin, in a cell whose volume the potential had set, and HSE06 was run on the result. A gap lies between a cell's highest filled and lowest empty levels at Γ, so tail and defect states count. The formation energy is from the elements' crystals and O₂ and N₂ molecules, with no correction. The quench is many orders of magnitude faster than any real melt's, and the glass has no hydrogen or pores, so a deposited film may be denser or lighter. This composition may crystallise, unmix or lose nitrogen when it is really melted.", "check_against_measurements": "None of these values has been checked against measurements.", "atoms_in_the_cell": {"Al": 6, "N": 17, "O": 31, "Si": 14, "Ti": 3, "Y": 9}, "shows_crystalline_order": false, "formation_energy_ev_per_atom": -2.528, "r2scan_gap_ev": 1.702, "hse06_gap_ev": 2.848, "relaxation": {"converged": true, "steps": 7, "energy_change_ev": -0.188, "largest_force_left_ev_per_angstrom": 0.068}, "structure_from_the_learned_potential": {"cubic_cell_side_angstrom": 10.038, "positions_angstrom": {"Al": [[0.583, 6.395, 5.352], [7.404, 9.415, 2.881], [8.323, 8.094, 0.146], [2.689, 1.42, 6.823], [3.208, 8.186, 1.276], [2.47, 3.65, 5.08]], "N": [[5.415, 4.063, 1.559], [6.358, 2.579, 6.931], [7.942, 4.87, 7.989], [1.453, 8.02, 0.916], [9.474, 6.799, 9.446], [6.713, 0.718, 1.499], [2.606, 4.339, 0.67], [4.465, 9.205, 0.536], [9.633, 9.365, 5.933], [4.45, 1.254, 6.073], [5.836, 0.069, 8.469], [3.957, 1.489, 1.729], [9.989, 3.875, 9.672], [8.867, 9.843, 9.668], [2.978, 3.367, 3.341], [7.544, 2.491, 9.442], [6.544, 7.506, 9.91]], "O": [[5.568, 3.11, 4.198], [8.449, 8.222, 1.951], [2.916, 8.112, 3.032], [8.57, 3.507, 3.55], [2.237, 9.827, 6.342], [3.957, 6.529, 0.948], [7.021, 0.056, 6.048], [2.444, 1.879, 8.49], [4.429, 5.481, 3.731], [7.87, 5.139, 0.793], [7.774, 7.576, 6.979], [1.85, 5.249, 5.097], [4.282, 4.942, 8.783], [1.897, 0.718, 3.415], [6.433, 5.703, 5.765], [6.568, 6.423, 2.704], [1.512, 7.387, 6.4], [2.14, 6.425, 8.869], [4.406, 7.771, 8.184], [1.232, 2.271, 1.413], [8.756, 0.407, 3.455], [3.928, 3.903, 6.114], [1.548, 2.368, 5.797], [4.507, 7.661, 5.336], [0.418, 7.037, 3.732], [0.472, 4.867, 2.125], [7.422, 8.158, 4.461], [9.029, 5.745, 5.588], [5.471, 9.448, 3.154], [9.032, 2.357, 7.179], [1.017, 8.845, 8.406]], "Si": [[4.622, 3.941, 3.08], [8.915, 5.186, 9.457], [0.969, 8.889, 6.776], [1.011, 3.897, 0.923], [8.036, 8.799, 5.891], [5.324, 8.569, 9.217], [7.798, 5.956, 6.669], [3.213, 5.593, 9.816], [5.083, 0.224, 1.703], [5.922, 0.839, 6.972], [2.516, 1.92, 2.482], [7.719, 3.126, 7.853], [5.137, 2.86, 5.772], [0.967, 7.536, 9.439]], "Ti": [[6.092, 5.965, 1.001], [7.274, 0.671, 9.7], [5.763, 6.767, 4.414]], "Y": [[4.108, 2.803, 9.794], [9.431, 1.805, 4.994], [8.736, 5.724, 3.106], [7.413, 2.924, 1.804], [0.46, 9.01, 2.718], [2.302, 5.919, 2.85], [0.185, 1.649, 9.018], [3.608, 6.287, 6.933], [3.655, 9.526, 4.528]]}}, "structure_relaxed_by_dft": {"cubic_cell_side_angstrom": 10.038, "positions_angstrom": {"Al": [[0.614, 6.412, 5.342], [7.392, 9.42, 2.883], [8.324, 8.111, 0.147], [2.712, 1.42, 6.849], [3.174, 8.221, 1.248], [2.505, 3.678, 5.112]], "N": [[5.425, 4.024, 1.581], [6.38, 2.563, 6.928], [7.947, 4.854, 7.974], [1.421, 8.032, 0.906], [9.457, 6.788, 9.446], [6.699, 0.727, 1.507], [2.582, 4.354, 0.682], [4.469, 9.206, 0.533], [9.642, 9.316, 5.899], [4.456, 1.255, 6.055], [5.837, 0.064, 8.457], [3.881, 1.423, 1.791], [9.972, 3.869, 9.686], [8.848, 9.861, 9.684], [2.983, 3.379, 3.368], [7.602, 2.451, 9.418], [6.518, 7.534, 9.934]], "O": [[5.592, 3.098, 4.207], [8.464, 8.219, 1.957], [2.897, 8.159, 3.014], [8.589, 3.501, 3.575], [2.226, 9.844, 6.33], [3.942, 6.559, 0.923], [7.038, 0.044, 6.047], [2.462, 1.843, 8.521], [4.456, 5.472, 3.739], [7.854, 5.127, 0.782], [7.769, 7.573, 6.996], [1.89, 5.275, 5.104], [4.284, 4.945, 8.806], [1.79, 0.771, 3.485], [6.477, 5.701, 5.721], [6.559, 6.448, 2.67], [1.565, 7.398, 6.379], [2.12, 6.411, 8.875], [4.406, 7.771, 8.158], [1.21, 2.296, 1.45], [8.733, 0.42, 3.442], [3.967, 3.93, 6.129], [1.595, 2.398, 5.828], [4.509, 7.653, 5.309], [0.429, 7.012, 3.714], [0.477, 4.87, 2.139], [7.425, 8.127, 4.463], [9.068, 5.762, 5.609], [5.476, 9.438, 3.16], [9.054, 2.357, 7.142], [0.993, 8.827, 8.382]], "Si": [[4.642, 3.922, 3.092], [8.903, 5.177, 9.448], [0.979, 8.884, 6.756], [0.989, 3.895, 0.939], [8.038, 8.781, 5.887], [5.303, 8.588, 9.202], [7.824, 5.965, 6.667], [3.207, 5.595, 9.821], [5.073, 0.227, 1.709], [5.924, 0.824, 6.966], [2.473, 1.928, 2.539], [7.748, 3.104, 7.839], [5.155, 2.855, 5.78], [0.946, 7.531, 9.427]], "Ti": [[6.099, 5.983, 0.968], [7.243, 0.665, 9.705], [5.771, 6.775, 4.396]], "Y": [[4.056, 2.788, 9.866], [9.477, 1.825, 4.919], [8.734, 5.73, 3.079], [7.432, 2.911, 1.788], [0.43, 9.012, 2.723], [2.315, 5.91, 2.826], [0.123, 1.61, 9.022], [3.62, 6.285, 6.939], [3.65, 9.542, 4.5]]}}, "run_times": ["a learned potential's quench at 7 K/ps in LAMMPS, 4 melts to a run, 4 runs (402 atoms): 3,453 to 3,604 s each on 4 vCPUs (Intel Xeon).", "a learned potential's quench of 6 small cells in LAMMPS (78 atoms): 237 s on 4 vCPUs (AMD EPYC).", "r²SCAN relaxation, 6 runs (78 to 83 atoms): 25 to 82 s each on 16 vCPUs (AMD EPYC, Intel Xeon).", "r²SCAN single point, 6 runs (78 to 83 atoms): 7 to 21 s each on 16 vCPUs (AMD EPYC, Intel Xeon).", "HSE06 single point, 6 runs (78 to 83 atoms): 13 to 30 s each on 16 vCPUs (AMD EPYC, Intel Xeon)."]}